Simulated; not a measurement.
{"formula": "Ba2Pt5Ge4", "space_group": "Cmce", "property": "Bader charges", "method": {"name": "r²SCAN, with Bader's analysis of the density", "program": "our DFT code", "known_error": "In our tests on over 100 crystals, our DFT code's and VASP's mean charges of an element differed by 0.01 e in the median, and by about 0.3 e at most, in perchlorates, where our DFT code's match a calculation with all the electrons."}, "notes": ["Sites are numbered by element in the order of the structure's list, and are given only where an element's atoms differ by 0.05 e or more.", "A Bader charge is not an oxidation state: in a salt it's usually smaller, and in an alloy it also counts how the atoms share the space.", "Our own script averages the atoms' charges, and gives any maximum of the density on a bond between two like atoms of a non-metal or metalloid to those atoms.", "Electrons between the atoms, as in an electride, count as an atom's unless the density has a maximum there.", "The values leave out spin–orbit coupling."], "caution": "The crystal's structure or ground state is in some doubt; see the notes after the results.", "structure": {"cell": {"a": 11.278, "b": 14.013, "c": 5.921}, "sites": [["Ba", "8f", 0, 0.1392, 0.4718], ["Pt", "4a", 0, 0, 0], ["Pt", "8e", 0.25, 0.0231, 0.25], ["Pt", "8e", 0.25, 0.2288, 0.25], ["Ge", "16g", 0.1669, 0.1237, 0.9456]], "relaxed_in": "r²SCAN", "starting_structure": "a guess, made by putting other elements into another crystal's structure, and relaxing or resizing it with learned potentials"}, "values": {"mean_charges_e": {"Ba": 1.36, "Pt": -0.81, "Ge": 0.34}, "charges_of_unlike_sites_e": {"Pt1": -0.8, "Pt2": -0.79, "Pt3": -0.85}, "mean_basin_volumes_Å3": {"Ba": 26.0, "Pt": 23.0, "Ge": 16.7}}, "ground_state": {"method": "r²SCAN", "program": "our DFT code", "energy_above_hull_meV_per_atom": 24, "magnetic_order": "none"}, "notes_on_the_results": {"notes": ["The remaining notes are on the crystal's structure and ground state.", "Learned potentials relaxed some other structures of this formula and put them higher, and DFT didn't calculate them, so one may still be lower."]}, "run_times": {"this_property": ["Our DFT code, r²SCAN single point with Bader charges (22 atoms, 216 k-points): 95 s on 16 vCPUs (Intel Xeon)."]}}